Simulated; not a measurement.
{"material": "I4/mmm TiAl₃(112) on P3₁21 GaPO₄(10-10)", "family": "metals on semiconductors and insulators", "design": {"substrate": "GaPO4", "film": "TiAl3", "fit": 1}, "method": "One abrupt interface between two stoichiometric slabs in vacuum, at 0 K, with the film strained to the substrate. Indices are on the axes of each space group's standard setting. Each crystal was relaxed beforehand in r²SCAN+rVV10 in VASP. The learned potential PET-MAD ranked its faces and endings, and with D3 chose the arrangement, and but for magnetic metals and some other magnets set the film's thinning and inner displacements and each slab's far face, which DFT holds as they are. r²SCAN+rVV10 in our DFT code (PAW, 480 eV, dipole correction) relaxed up to 6 Å on each side of the interface, and the same atoms of each slab alone, for up to three pairs of endings. The values are those of the pair with the highest work of separation less the cost of its two cuts, which is the potential's less what the bare slabs gain in DFT. Band edges are those of the unstrained bulk crystals in HSE06, plus any spin–orbit shift from r²SCAN in VASP, lined up by the atoms' potentials in each slab's middle, and followed to the interface along any field there.", "check_against_measurements": {"summary": "The barriers were compared with published measurements on 249 pairs, whatever face was measured and with a pair's two barriers related by its measured gap, and were 0.45 eV off for electrons and 0.53 for holes (root mean square), with the largest misses on wide gaps. Their differences between two substrates under one metal beat predicting none, though for electrons only narrowly without the gaps of over 5 eV, but those between two metals on one substrate didn't: they were 0.44 eV off against 0.38, though 70% of those measured at 0.2 eV or more had the right sign. The works were compared with those of 62 pairs, mostly from liquid drops on ceramics or glass and then raised by 28% (the median by which the solid metals' calculated surface energies exceed their liquids' measured surface tensions), and were 0.76 J/m² too high on average, most of all on nitrides, SiC and diamond, and their differences were worse than predicting none (1.04 against 0.54 J/m²). The dipole is unchecked. Where two metals' barriers were calculated to differ by 0.65 eV or more, the measured difference was typically a third of that, so a ranking of metals is the calculation's, and may not hold in real contacts. The 25 electron barriers that were calculated at 0.6 eV or less, with 1.5 eV or more for holes, were 0.5 eV too low on average. About a fifth of the library was added after this comparison: most of its magnets, ordered alloys and semimetals, every crystal of over 24 atoms, and those with Pr, Nd or a noble gas. Eleven electron barriers with those metals, seven of them Cr's, were then 0.77 eV off, or 0.43 without Cr on BN, which was 2.2 eV too low. Three more were stopped unfinished.", "properties": {"electron barrier": {"bar": "missed, with an error in a change of substrate of 0.63 eV, against a bar of 0.40 and 1.31 for predicting no change", "least_change_taken_as_resolved": "0.65 eV"}, "hole barrier": {"bar": "missed, with an error in a change of substrate of 0.80 eV, against a bar of 0.40 and 1.71 for predicting no change", "least_change_taken_as_resolved": "0.8 eV"}}, "failed": {"a barrier's change between two metals on one substrate": "an error of 0.44 eV, against a bar of 0.40 and 0.38 for predicting no change", "work of separation": "an error in a change of 1.04 J/m², against a bar of 0.45 and 0.54 for predicting no change"}}, "known_limit": "Against measurements of liquid metals on crystals with a gap, this method's works of separation did worse than predicting no change. They are those of ideal, clean faces, and can be many times the measured ones, above all on diamond, SiC and nitrides.", "warnings": ["Nothing tests how far the two crystals would react in time, or whether this interface could be grown. Other faces, endings or oxygen contents can give very different values."], "caution": "Some of these results are doubtful; see the notes after them.", "substrate": {"formula": "GaPO4", "space_group": "P3_121", "lattice_lengths_A": [4.842, 4.842, 11.032], "face": "(10-10)", "cells_in_the_ending": 1, "outer_planes_before_relaxing": "O, PO at 1.3 Å, GaO at 1.9 Å, O₂ at 2.4 Å", "on_the_relaxed_bare_face": "each element's outermost atom lies at a depth of 0.0 Å for O, 0.9 Å for P and 1.4 Å for Ga", "hse06_gap_eV": 6.71, "r2scan_rvv10_gap_without_spin_orbit_coupling_eV": 5.38, "spin_orbit_coupling_included": true, "bare_ionisation_energy_eV": 10.13, "bare_electron_affinity_eV": 3.42}, "film": {"formula": "TiAl3", "space_group": "I4/mmm", "lattice_lengths_A": [3.816, 3.816, 8.548], "face": "(112)", "cells_in_the_ending": 1, "outer_planes_before_relaxing": "TiAl₃, TiAl₃ at 2.3 Å", "on_the_relaxed_bare_face": "each element's outermost atom lies at a depth of 0.0 Å for Al and 0.2 Å for Ti", "note": "The lattice lengths are the unstrained crystal's, and the bare levels the strained film's.", "bare_work_function_eV": 4.26}, "fit": "2 cells of TiAl₃(112) on 1 of GaPO₄(10-10), with [11-1] along [1-210], in 53.4 Å² and 138 atoms; the film is strained by +2.2% and −4.2% in the plane and +0.7% along its normal", "values": {"electron_barrier_eV": 0.59, "hole_barrier_eV": 6.13, "work_of_separation_J_per_m2": 1.16, "shortest_distance_across_A": 1.89, "interface_dipole_eV": 0.26}, "standard_errors": {}, "definitions": {"electron_barrier_eV": "The substrate's conduction edge less the Fermi level.", "hole_barrier_eV": "The Fermi level less the substrate's valence edge.", "work_of_separation_J_per_m2": "The energy to part the interface into two relaxed slabs, with the film still strained.", "shortest_distance_across_A": "The shortest distance between an atom of the substrate and one of the film.", "interface_dipole_eV": "How far joining raises the film's levels against the substrate's, from where a common vacuum level puts them."}, "search": ["the learned potential PET-MAD, with D3's dispersion, relaxed 32 placings, and has a work of separation of 1.39 J/m² for this one", "GaPO₄ ends, before relaxing and in one cell of its face, in O, PO at 1.3 Å, GaO at 1.9 Å, O₂ at 2.4 Å", "TiAl₃ ends, before relaxing and in one cell of its face, in TiAl₃, TiAl₃ at 2.3 Å"], "other_endings": [], "bonding": "shortest distance across 1.89 Å (Al–O, the film's atom first); contacts within 1.17 times their covalent radii and 0.7 Å of both atoms' shortest: Al–O 3.7 per nm² at 1.89–1.99 Å, Ti–O 1.9 per nm² at 2.09 Å, Ti–Ga 1.9 per nm² at 2.64 Å", "structure": {"cell_A": [[4.842, 0.0, 0.0], [0.0, 11.032, 0.0], [0.0, 0.0, 50.4]], "symbols": "O O P Ga O O O O Ga P O O O O O O P Ga Ga P O O O O O O Ga P O O O O O O P Ga Ga P O O O O O O Ga P O O O O O O P Ga Ga P O O O O O O Ga P O O O O O O P Ga Ga P O O O O O O Ga P O O O O Ga P O O Ti Al Al Al Ti Al Al Al Ti Al Al Al Ti Al Al Al Ti Al Al Al Ti Al Al Al Ti Al Al Al Ti Al Al Al Ti Al Al Al Ti Al Al Al Ti Al Al Al Ti Al Al Al", "substrate_atoms": 90, "positions_from_the_learned_potential_A": [[4.49, 2.23, 6.95], [2.36, 1.4, 8.08], [3.86, 1.83, 8.19], [1.39, 0.32, 9.06], [4.49, 0.61, 8.98], [3.91, 2.98, 9.3], [3.6, 8.83, 9.26], [1.82, 10.3, 10.41], [3.43, 2.83, 10.98], [2.81, 9.06, 10.47], [1.91, 7.86, 10.89], [1.74, 2.09, 11.14], [3.68, 9.45, 11.75], [3.67, 4.29, 11.96], [4.41, 1.42, 12.17], [4.3, 6.68, 12.28], [1.09, 1.75, 12.5], [1.13, 7.38, 12.42], [3.42, 10.82, 12.84], [3.52, 5.52, 12.87], [1.77, 0.55, 13.14], [2.06, 5.91, 13.05], [1.19, 2.98, 13.38], [1.15, 8.8, 13.6], [4.08, 5.12, 14.25], [4.19, 10.4, 14.44], [0.23, 3.68, 14.77], [0.24, 9.19, 14.77], [4.19, 7.99, 15.11], [4.08, 2.23, 15.3], [1.14, 9.59, 15.95], [1.25, 4.31, 16.14], [2.05, 1.45, 16.47], [1.82, 6.72, 16.48], [3.51, 1.84, 16.67], [3.52, 7.35, 16.67], [1.1, 0.0, 17.07], [1.09, 5.52, 17.08], [4.24, 0.63, 17.27], [4.47, 5.91, 17.27], [3.67, 3.04, 17.6], [3.56, 8.8, 17.8], [1.66, 5.12, 18.44], [1.77, 10.4, 18.64], [2.65, 3.68, 18.97], [2.66, 9.19, 18.97], [1.77, 7.99, 19.3], [1.66, 2.23, 19.49], [3.56, 9.59, 20.14], [3.67, 4.31, 20.34], [4.47, 1.45, 20.66], [4.24, 6.72, 20.67], [1.09, 1.84, 20.86], [1.1, 7.35, 20.87], [3.52, 0.0, 21.26], [3.51, 5.52, 21.27], [1.82, 0.63, 21.46], [2.05, 5.91, 21.47], [1.25, 3.04, 21.79], [1.14, 8.8, 21.99], [4.08, 5.12, 22.64], [4.19, 10.4, 22.83], [0.23, 3.68, 23.16], [0.24, 9.19, 23.16], [4.19, 7.99, 23.5], [4.08, 2.23, 23.69], [1.13, 9.56, 24.37], [1.21, 4.33, 24.56], [2.05, 1.46, 24.87], [1.68, 6.8, 24.75], [3.53, 1.81, 25.05], [3.35, 7.52, 25.01], [1.15, 11.02, 25.49], [1.06, 5.58, 25.41], [4.28, 0.6, 25.62], [4.37, 5.88, 25.69], [3.71, 2.98, 26.05], [3.42, 8.73, 26.29], [1.72, 5.28, 26.77], [1.96, 10.63, 27.06], [3.4, 4.56, 26.81], [2.73, 9.39, 27.54], [1.75, 8.42, 28.18], [3.88, 9.8, 28.45], [3.97, 4.49, 28.51], [4.45, 6.95, 28.66], [0.28, 8.68, 29.41], [4.09, 5.72, 29.44], [2.83, 5.9, 30.3], [0.34, 5.32, 30.51], [3.13, 1.06, 43.34], [3.01, 3.82, 43.45], [0.66, 2.41, 43.38], [0.66, 10.75, 43.38], [4.53, 3.82, 41.09], [4.55, 1.06, 41.06], [2.11, 10.7, 41.1], [2.11, 2.45, 41.1], [1.11, 1.06, 38.8], [1.11, 3.82, 38.8], [3.53, 2.43, 38.8], [3.53, 10.72, 38.8], [2.49, 3.82, 36.5], [2.49, 1.06, 36.5], [0.07, 10.7, 36.5], [0.07, 2.45, 36.5], [3.91, 1.05, 34.2], [3.91, 3.79, 34.26], [1.48, 2.42, 34.2], [1.49, 10.72, 34.19], [0.45, 3.79, 31.97], [0.56, 1.01, 31.82], [2.93, 10.65, 31.88], [2.92, 2.45, 31.92], [3.13, 6.58, 43.34], [3.01, 9.34, 43.45], [0.66, 7.93, 43.38], [0.66, 5.23, 43.38], [4.53, 9.33, 41.09], [4.55, 6.58, 41.06], [2.11, 5.19, 41.1], [2.11, 7.96, 41.1], [1.11, 6.58, 38.8], [1.11, 9.33, 38.8], [3.53, 7.95, 38.8], [3.53, 5.21, 38.8], [2.49, 9.33, 36.5], [2.49, 6.58, 36.5], [0.07, 5.19, 36.5], [0.07, 7.96, 36.5], [3.9, 6.56, 34.18], [3.9, 9.33, 34.24], [1.49, 7.96, 34.24], [1.46, 5.21, 34.19], [0.46, 9.3, 32.0], [0.57, 6.65, 31.95], [2.9, 5.1, 32.0], [2.91, 8.0, 31.9]], "relaxed_positions_A": [[4.49, 2.23, 6.95], [2.36, 1.4, 8.08], [3.86, 1.83, 8.19], [1.39, 0.32, 9.06], [4.49, 0.61, 8.98], [3.91, 2.98, 9.3], [3.6, 8.83, 9.26], [1.82, 10.3, 10.41], [3.43, 2.83, 10.98], [2.81, 9.06, 10.47], [1.91, 7.86, 10.89], [1.74, 2.09, 11.14], [3.68, 9.45, 11.75], [3.67, 4.29, 11.96], [4.41, 1.42, 12.17], [4.3, 6.68, 12.28], [1.09, 1.75, 12.5], [1.13, 7.38, 12.42], [3.42, 10.82, 12.84], [3.52, 5.52, 12.87], [1.77, 0.55, 13.14], [2.06, 5.91, 13.05], [1.19, 2.98, 13.38], [1.15, 8.8, 13.6], [4.08, 5.12, 14.25], [4.19, 10.4, 14.44], [0.23, 3.68, 14.77], [0.24, 9.19, 14.77], [4.19, 7.99, 15.11], [4.08, 2.23, 15.3], [1.14, 9.59, 15.95], [1.25, 4.31, 16.14], [2.05, 1.45, 16.47], [1.82, 6.72, 16.48], [3.51, 1.84, 16.67], [3.52, 7.35, 16.67], [1.1, 0.0, 17.07], [1.09, 5.52, 17.08], [4.24, 0.63, 17.27], [4.47, 5.91, 17.27], [3.67, 3.04, 17.6], [3.56, 8.8, 17.8], [1.66, 5.12, 18.44], [1.77, 10.4, 18.64], [2.65, 3.68, 18.97], [2.66, 9.19, 18.97], [1.77, 7.99, 19.3], [1.66, 2.23, 19.49], [3.56, 9.59, 20.14], [3.67, 4.31, 20.34], [4.47, 1.45, 20.66], [4.24, 6.72, 20.67], [1.09, 1.84, 20.86], [1.1, 7.35, 20.87], [3.52, 0.0, 21.26], [3.51, 5.52, 21.27], [1.82, 0.63, 21.46], [2.05, 5.91, 21.47], [1.25, 3.04, 21.79], [1.14, 8.8, 21.99], [4.08, 5.12, 22.64], [4.19, 10.4, 22.83], [0.23, 3.68, 23.16], [0.24, 9.19, 23.16], [4.19, 7.99, 23.5], [4.08, 2.23, 23.69], [1.13, 9.59, 24.35], [1.23, 4.35, 24.52], [2.05, 1.44, 24.84], [1.73, 6.8, 24.73], [3.52, 1.82, 25.06], [3.4, 7.51, 25.06], [1.14, 11.01, 25.53], [1.1, 5.58, 25.4], [4.28, 0.62, 25.62], [4.41, 5.88, 25.67], [3.67, 3.01, 26.02], [3.44, 8.81, 26.23], [1.76, 5.27, 26.74], [1.98, 10.67, 27.07], [3.45, 4.56, 26.86], [2.74, 9.38, 27.53], [1.71, 8.39, 28.05], [3.86, 9.76, 28.46], [4.11, 4.43, 28.49], [4.46, 6.9, 28.65], [0.31, 8.65, 29.45], [4.14, 5.67, 29.45], [2.85, 5.76, 30.24], [0.38, 5.31, 30.52], [3.16, 1.08, 43.4], [3.04, 3.84, 43.52], [0.68, 2.43, 43.44], [0.68, 10.77, 43.45], [4.56, 3.84, 41.15], [4.57, 1.08, 41.13], [2.14, 10.72, 41.16], [2.14, 2.47, 41.16], [1.13, 1.08, 38.86], [1.13, 3.84, 38.86], [3.55, 2.45, 38.86], [3.56, 10.74, 38.86], [2.51, 3.84, 36.57], [2.51, 1.08, 36.57], [0.09, 10.72, 36.57], [0.09, 2.47, 36.57], [3.92, 1.06, 34.23], [3.93, 3.81, 34.3], [1.5, 2.43, 34.26], [1.5, 10.73, 34.23], [0.45, 3.81, 31.99], [0.58, 1.02, 31.83], [2.92, 10.66, 31.92], [2.91, 2.47, 31.98], [3.16, 6.6, 43.4], [3.04, 9.36, 43.52], [0.68, 7.95, 43.44], [0.68, 5.25, 43.45], [4.56, 9.36, 41.15], [4.57, 6.6, 41.13], [2.14, 5.21, 41.16], [2.14, 7.99, 41.16], [1.13, 6.6, 38.86], [1.13, 9.36, 38.86], [3.55, 7.97, 38.86], [3.56, 5.23, 38.86], [2.51, 9.36, 36.57], [2.51, 6.6, 36.57], [0.09, 5.21, 36.57], [0.09, 7.99, 36.57], [3.92, 6.57, 34.22], [3.91, 9.34, 34.29], [1.5, 7.97, 34.3], [1.48, 5.22, 34.26], [0.47, 9.29, 32.01], [0.6, 6.63, 31.99], [2.89, 5.13, 32.01], [2.91, 8.02, 32.04]], "largest_force_eV_per_A": 0.035}, "notes_on_the_results": {"warnings": ["The slab of GaPO₄ carries a field, by which its levels are put 0.14 eV lower at the interface than in its middle. The values are less sure for that.", "Alone, the slab of GaPO₄ has states deep in its gap, as a face that isn't fully reconstructed does. Its bare levels, the dipole and the work may therefore be far from a real surface's, and so may the line-up where the crystals hardly bond.", "The joined cell has rearranged, moving an atom of Ga in GaPO₄ by 1.5 Å, and another search could end elsewhere.", "Alone, the slab of GaPO₄ has rearranged, moving an atom of O by 1.8 Å. Its bare levels are that slab's, and the work is measured against it."]}, "run_times": ["structure search with the learned potential PET-MAD and D3 (138 atoms): 606 s on 16 vCPUs (AMD EPYC).", "r²SCAN+rVV10 potentials and edges of a bulk crystal in our DFT code (18 atoms): 11 s on 16 vCPUs (AMD EPYC).", "HSE06 band edges of a bulk crystal in our DFT code (18 atoms): 16 s on 16 vCPUs (AMD EPYC).", "r²SCAN+rVV10 relaxation of a slab in our DFT code, 3 runs (48 to 138 atoms): 34 to 218 s each on 16 vCPUs (AMD EPYC, Intel Xeon).", "r²SCAN+rVV10 single point of a slab in our DFT code, 3 runs (48 to 138 atoms): 51 to 329 s each on 16 vCPUs (AMD EPYC, Intel Xeon)."]}